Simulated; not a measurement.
{"formula": "SrV2O2F8", "space_group": "C2/m", "property": "band gap", "method": {"name": "HSE06, without phonons or spin–orbit coupling, but for the values that name the coupling", "program": "dft"}, "values": {"band_gap_eV": 5.27, "gap_type": "direct", "valence_top_at": "Γ", "conduction_bottom_at": "Γ", "least_direct_gap_eV": 5.27, "band_gap_with_spin_orbit_eV": 5.27}, "structure": {"cell": {"a": 7.466, "b": 7.638, "c": 7.207, "beta": 116.1}, "sites": [["Sr", "2a", 0, 0, 0], ["V", "4i", 0.3461, 0, 0.7369], ["O", "4i", 0.3223, 0, 0.5116], ["F", "4i", 0.0954, 0, 0.7103], ["F", "4i", 0.3801, 0, 0.0963], ["F", "8j", 0.1433, 0.2683, 0.2048]], "relaxed_in": "r²SCAN+rVV10", "starting_structure": "a guess, made by putting other elements into another crystal's structure, and relaxing or resizing it with learned potentials"}, "ground_state": {"method": "r²SCAN+rVV10", "program": "dft", "energy_above_hull_meV_per_atom": 0, "band_gap_eV": 3.64, "magnetic_order": "none"}, "notes_on_the_results": {"notes": ["Spin–orbit coupling doesn't change the gap in r²SCAN on this structure, and so is taken not to change HSE06's."], "on_the_method": {"known_error": "In our tests on 35 oxides of early transition metals to which it gave over 4 eV, HSE06's gap was always wider than the measured one, mostly an edge of absorption, by 1.0 eV on average."}}, "run_times": {"this_property": ["HSE06 single point with band energies (13 atoms, 45 k-points, bands at 5 k-points): 21 s on 16 vCPUs (AMD EPYC).", "r²SCAN single point, 2 runs (13 atoms): 11 s (54 k-points) and 20 s (243 k-points) on 4 vCPUs (AMD EPYC).", "r²SCAN single point with band energies (13 atoms, 54 k-points, bands at 89 k-points): 8 s on 16 vCPUs (AMD EPYC).", "r²SCAN single point with band energies (13 atoms, 54 k-points, bands at 5 k-points): 10 s on 4 vCPUs (AMD EPYC).", "r²SCAN+SOC single point with band energies (13 atoms, 54 k-points, with a search for the band edges over many further k-points): 8 s on 16 vCPUs (AMD EPYC).", "Together these used 13 vCPU-minutes.", "Of these, the runs added for a study of the band edges with spin–orbit coupling (methods run: r²SCAN, r²SCAN+SOC) used 7.0 vCPU-minutes.", "A calculation may also rest on runs that weren't added for it."]}}